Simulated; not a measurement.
{"formula": "NaBe2F5", "space_group": "C2", "property": "effective masses", "method": {"name": "r²SCAN without spin–orbit coupling or phonons, as the bare bands' conductivity masses, averaged over each edge's carriers at 300 K", "program": "The DFT code and BoltzTraP2 26.3.1", "known_error": "We have no test on bands as narrow as its holes', whose masses depend strongly on the functional, and whose real carriers often hop as small polarons, while in our tests the electrons' masses of 12 semiconductors were 8% off HSE06's."}, "notes": ["A carrier's mass is the harmonic mean over directions.", "The distance to the next band is the least at one k-point, among the states within 0.1 eV of the edge.", "Values are capped at 50 mₑ. A heavier mass is only rough, and the interpolation's noise can make it far too light.", "Coordinates of k are in the reciprocal axes of the conventional cell.", "The remaining notes are on the crystal's structure and ground state.", "The gap of a halide in r²SCAN is typically 25 to 35% too narrow, by our tests."], "structure": {"cell": {"a": 7.686, "b": 4.5, "c": 5.834, "beta": 104.38}, "sites": [["Na", "2a", 0, 0, 0], ["Be", "4c", 0.1804, 0.344, 0.5971], ["F", "2b", 0, 0.5116, 0.5], ["F", "4c", 0.1732, 0.0851, 0.4113], ["F", "4c", 0.2152, 0.2268, 0.8422]], "relaxed_in": "r²SCAN", "starting_structure": "a guess, made by putting other elements into another crystal's structure, and relaxing or resizing it with learned potentials"}, "values": {"electron_mass_mₑ": 0.67, "electron_masses_by_direction_mₑ": {"at 2° from a": 0.66, "at 2° from the normal to the ab plane": 0.68, "along b": 0.69}, "electron_density_of_states_mass_mₑ": 0.67, "effective_density_of_conduction_states_at_300_K_per_cm3": 1.4e+19, "conduction_bottom_at": "Γ", "distance_to_the_next_conduction_band_eV": 3.93, "hole_mass_mₑ": 6.1, "hole_masses_by_direction_mₑ": {"at 5° from c": 3.3, "along b": 5.7, "at 5° from the normal to the bc plane": "over 50"}, "hole_density_of_states_mass_mₑ": 8.4, "effective_density_of_valence_states_at_300_K_per_cm3": 6.1e+20, "valence_top_at": "zone-boundary point k = (1, 0, 0)", "distance_to_the_next_valence_band_eV": 0.38}, "ground_state": {"method": "r²SCAN", "program": "dft", "energy_above_hull_meV_per_atom": 37, "magnetic_order": "none"}, "notes_on_the_results": {"notes": ["Holes, whose edge lies at the zone-boundary point k = (1, 0, 0): 3.34 mₑ at 5° from c, 5.65 along b and 59 at 5° from the normal to the bc plane, with a harmonic mean of 6.08. Their density-of-states mass, with all bands and valleys, is 8.43 mₑ. At the edge's own wavevector, the next band lies 0.48 eV lower. Among the states within 0.1 eV of the edge, that vertical distance falls to about 0.38 eV.", "The remaining notes are on the crystal's structure and ground state.", "The crystal's relaxation began in space group P1 with 8 atoms in the primitive cell, and ended within 0.03 Å of the higher symmetry of space group C2."]}, "run_times": {"this_property": ["r²SCAN single point with band energies, 5 runs (8 atoms, 90 k-points): from 5 s (bands at 261 k-points) to 13 s (bands at 307 k-points) on 16 vCPUs (Intel Xeon), summing to 44 s.", "BoltzTraP2, band interpolation and Boltzmann transport (8 atoms, 3 bands, 799 irreducible k-points): 25 s on 4 vCPUs (AMD EPYC).", "Together these used 13 vCPU-minutes."]}}